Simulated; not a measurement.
{"material": "I-42d CdGeAs₂(110) on Fm-3m HoN(100)", "family": "junctions of semiconductors and insulators", "design": {"substrate": "HoN", "film": "CdGeAs2", "fit": 1}, "method": "One abrupt interface between two stoichiometric slabs in vacuum, at 0 K, with the film strained to the substrate. Indices are on the axes of each space group's standard setting. Each crystal was relaxed beforehand in r²SCAN+rVV10 in VASP. The learned potential PET-MAD ranked its faces and endings, and with D3 chose the arrangement, and but for magnetic metals and some other magnets set the film's thinning and inner displacements and each slab's far face, which DFT holds as they are. r²SCAN+rVV10 in our DFT code (PAW, 480 eV, dipole correction) relaxed up to 6 Å on each side of the interface, and the same atoms of each slab alone, for up to three pairs of endings. The values are those of the pair with the highest work of separation less the cost of its two cuts, which is the potential's less what the bare slabs gain in DFT. Band edges are those of the unstrained bulk crystals in HSE06, plus any spin–orbit shift from r²SCAN in VASP, lined up by the atoms' potentials in each slab's middle, and followed to the interface along any field there.", "check_against_measurements": {"summary": "The valence offsets were compared with published measurements on 103 pairs, whatever face was measured, and the conduction offsets on 40, many of them derived from measured gaps. They were 0.91 and 0.93 eV off (root mean square). Half of the valence offsets were within 0.38 eV, but 19 missed by over 1 eV, and the worst by 3.9 eV. Sorted afterwards, those with a face that is said to be made neutral by a partly filled plane, or with a warning of a field, did no better than predicting no change, and those with a gap of over 6 eV were about 1.2 eV off. The work and the dipole are unchecked. About a fifth of the library was added after this comparison: most of its magnets, ordered alloys and semimetals, every crystal of over 24 atoms, and those with Pr, Nd or a noble gas.", "properties": {"valence offset": {"bar": "missed, with a mean error in a change of 0.92 eV, against a bar of 0.35 and 1.76 for predicting no change", "least_change_taken_as_resolved": "0.95 eV"}, "conduction offset": {"bar": "missed, with a mean error in a change of 0.70 eV, against a bar of 0.35 and 1.42 for predicting no change", "least_change_taken_as_resolved": "0.95 eV"}}}, "known_limit": "Where our DFT code holds a lanthanide's 4f shell in the core, it uses pslibrary's PAW files with an added f projector. That projector was set by agreement with VASP, so a repeat in VASP isn't wholly independent. Our DFT code often warns that a k-mesh, which is shifted off Γ, lacks the crystal's symmetry. For 107 bulk crystals with that warning, the HSE06 gaps were within 0.1 eV of VASP's. Its effect on the slabs is untested.", "warnings": ["The 4f electrons of Ho are held in the core, as for a trivalent atom, by pslibrary's PAW files with an added f projector that was set by agreement with VASP.", "Nothing tests how far the two crystals would react in time, or whether this interface could be grown. Other faces, endings or oxygen contents can give very different values."], "substrate": {"formula": "HoN", "space_group": "Fm-3m", "lattice_lengths_A": [4.844, 4.844, 4.844], "face": "(100)", "cells_in_the_ending": 1, "outer_planes_before_relaxing": "HoN, HoN at 2.4 Å", "on_the_relaxed_bare_face": "each element's outermost atom lies at a depth of 0.0 Å for Ho and 0.0 Å for N", "hse06_gap_eV": 0.83, "r2scan_rvv10_gap_without_spin_orbit_coupling_eV": 0.37, "spin_orbit_coupling_included": true, "bare_ionisation_energy_eV": 3.91, "bare_electron_affinity_eV": 3.08}, "film": {"formula": "CdGeAs2", "space_group": "I-42d", "lattice_lengths_A": [5.96, 5.96, 11.266], "face": "(110)", "cells_in_the_ending": 1, "outer_planes_before_relaxing": "CdGeAs₂, CdGeAs₂ at 2.2 Å", "on_the_relaxed_bare_face": "each element's outermost atom lies at a depth of 0.0 Å for As, 0.9 Å for Cd and 1.0 Å for Ge", "note": "The lattice lengths are the unstrained crystal's, and the bare levels the strained film's.", "hse06_gap_eV": 0.45, "r2scan_rvv10_gap_without_spin_orbit_coupling_eV": 0.15, "spin_orbit_coupling_included": true, "bare_ionisation_energy_eV": 5.07, "bare_electron_affinity_eV": 4.62}, "fit": "2 cells of CdGeAs₂(110) on 8 of HoN(100), with [1-1-1] along [011], in 93.9 Å² and 248 atoms; the film is strained by +2.1% and −3.2% in the plane and +0.9% along its normal", "values": {"valence_offset_eV": 0.13, "conduction_offset_eV": -0.24, "work_of_separation_J_per_m2": 0.74, "shortest_distance_across_A": 1.92, "interface_dipole_eV": 1.29, "alignment": "between types I and II, as the two valence edges are nearly level"}, "standard_errors": {}, "definitions": {"valence_offset_eV": "The film's valence edge less the substrate's.", "conduction_offset_eV": "The film's conduction edge less the substrate's.", "work_of_separation_J_per_m2": "The energy to part the interface into two relaxed slabs, with the film still strained.", "shortest_distance_across_A": "The shortest distance between an atom of the substrate and one of the film.", "interface_dipole_eV": "How far joining raises the film's levels against the substrate's, from where a common vacuum level puts them."}, "search": ["the learned potential PET-MAD, with D3's dispersion, relaxed 32 placings, and has a work of separation of 0.90 J/m² for this one", "HoN ends, before relaxing and in one cell of its face, in HoN, HoN at 2.4 Å", "CdGeAs₂ ends, before relaxing and in one cell of its face, in CdGeAs₂, CdGeAs₂ at 2.2 Å", "the potential has no spin, and was given Y in place of Ho"], "other_endings": [], "bonding": "shortest distance across 1.92 Å (As–N, the film's atom first); contacts within 1.17 times their covalent radii and 0.7 Å of both atoms' shortest: As–N 1.1 per nm² at 1.92 Å, As–Ho 6.4 per nm² at 2.96–3.61 Å, Cd–Ho 3.2 per nm² at 3.26–3.74 Å, Ge–Ho 1.1 per nm² at 3.61 Å", "structure": {"cell_A": [[-6.851, 0.0, 0.0], [-3.425, -13.702, 0.0], [0.0, 0.0, 60.48]], "symbols": "Ho N Ho N Ho N Ho N Ho N Ho N Ho N Ho N Ho N Ho N Ho N Ho N Ho N Ho N Ho N Ho N Ho N Ho N Ho N Ho N Ho N Ho N Ho N Ho N Ho N Ho N Ho N Ho N Ho N Ho N Ho N Ho N Ho N Ho N Ho N Ho N Ho N Ho N Ho N Ho N Ho N Ho N Ho N Ho N Ho N Ho N Ho N Ho N Ho N Ho N Ho N Ho N Ho N Ho N Ho N Ho N Ho N Ho N Ho N Ho N Ho N Ho N Ho N Ho N Ho N Ho N Ho N Ho N Ho N Ho N Ho N Ho N Ho N Ho N Ho N Ho N Ho N Ho N Ho N Ho N As Cd Ge As As Cd Ge As As Cd Ge As As Cd Ge As As Cd Ge As As Cd Ge As As Cd Ge As As Cd Ge As As Cd Ge As As Cd Ge As As Cd Ge As As Cd Ge As As Cd Ge As As Cd Ge As As Cd Ge As As Cd Ge As As Cd Ge As As Cd Ge As As Cd Ge As As Cd Ge As As Cd Ge As As Cd Ge As", "substrate_atoms": 160, "positions_from_the_learned_potential_A": [[-5.14, -8.57, 6.97], [-6.86, -6.85, 7.01], [-6.85, -10.28, 9.36], [-5.14, -8.56, 9.35], [-5.14, -8.56, 11.83], [-6.85, -10.28, 11.83], [-6.85, -10.28, 14.26], [-5.14, -8.56, 14.26], [-5.14, -8.56, 16.68], [-6.85, -6.85, 16.68], [-6.85, -10.28, 19.1], [-5.14, -8.56, 19.1], [-5.14, -8.56, 21.52], [-6.85, -10.28, 21.52], [-6.85, -10.28, 23.94], [-5.14, -8.56, 23.94], [-5.14, -8.56, 26.41], [-6.85, -10.29, 26.38], [-6.87, -10.25, 28.91], [-5.19, -8.59, 28.68], [-5.14, -5.14, 6.97], [-6.86, -3.43, 7.01], [-6.85, -6.85, 9.36], [-5.14, -5.14, 9.35], [-5.14, -5.14, 11.83], [-6.85, -6.85, 11.83], [-6.85, -6.85, 14.26], [-5.14, -5.14, 14.26], [-5.14, -5.14, 16.68], [-6.85, -3.43, 16.68], [-6.85, -6.85, 19.1], [-5.14, -5.14, 19.1], [-5.14, -5.14, 21.52], [-6.85, -6.85, 21.52], [-6.85, -6.85, 23.94], [-5.14, -5.14, 23.94], [-5.13, -5.14, 26.45], [-6.85, -6.84, 26.38], [-6.83, -6.88, 28.9], [-5.13, -5.12, 28.78], [-5.14, -1.71, 6.97], [-0.0, -0.0, 7.01], [-6.85, -3.43, 9.36], [-5.14, -1.71, 9.35], [-5.14, -1.71, 11.83], [-6.85, -3.43, 11.83], [-6.85, -3.43, 14.26], [-5.14, -1.71, 14.26], [-5.14, -1.71, 16.68], [-0.0, -0.0, 16.68], [-6.85, -3.43, 19.1], [-5.14, -1.71, 19.1], [-5.14, -1.71, 21.52], [-6.85, -3.43, 21.52], [-6.85, -3.43, 23.94], [-5.14, -1.71, 23.94], [-5.13, -1.72, 26.44], [-6.84, -3.41, 26.45], [-6.91, -3.49, 28.88], [-5.08, -1.72, 28.82], [-8.56, -8.57, 6.97], [-3.43, -6.85, 7.01], [-3.42, -10.28, 9.36], [-8.57, -8.56, 9.35], [-8.56, -8.56, 11.83], [-3.43, -10.28, 11.83], [-3.43, -10.28, 14.26], [-8.56, -8.56, 14.26], [-8.56, -8.56, 16.68], [-3.43, -6.85, 16.68], [-3.43, -10.28, 19.1], [-8.56, -8.56, 19.1], [-8.56, -8.56, 21.52], [-3.43, -10.28, 21.52], [-3.43, -10.28, 23.94], [-8.56, -8.56, 23.94], [-8.56, -8.56, 26.4], [-3.44, -10.28, 26.4], [-3.43, -10.22, 28.83], [-8.57, -8.6, 28.67], [-1.71, -5.14, 6.97], [-3.43, -3.43, 7.01], [-3.42, -6.85, 9.36], [-1.72, -5.14, 9.35], [-1.71, -5.14, 11.83], [-3.43, -6.85, 11.83], [-3.43, -6.85, 14.26], [-1.71, -5.14, 14.26], [-1.71, -5.14, 16.68], [-3.43, -3.43, 16.68], [-3.43, -6.85, 19.1], [-1.71, -5.14, 19.1], [-1.71, -5.14, 21.52], [-3.43, -6.85, 21.52], [-3.43, -6.85, 23.94], [-1.71, -5.14, 23.94], [-1.71, -5.16, 26.41], [-3.43, -6.85, 26.39], [-3.41, -6.87, 28.88], [-1.71, -5.18, 28.68], [-1.71, -1.71, 6.97], [-3.43, -0.0, 7.01], [-3.42, -3.43, 9.36], [-1.72, -1.71, 9.35], [-1.71, -1.71, 11.83], [-3.43, -3.43, 11.83], [-3.43, -3.43, 14.26], [-1.71, -1.71, 14.26], [-1.71, -1.71, 16.68], [-3.43, -0.0, 16.68], [-3.43, -3.43, 19.1], [-1.71, -1.71, 19.1], [-1.71, -1.71, 21.52], [-3.43, -3.43, 21.52], [-3.43, -3.43, 23.94], [-1.71, -1.71, 23.94], [-1.71, -1.72, 26.45], [-3.43, -3.42, 26.45], [-3.36, -3.48, 28.94], [-1.72, -1.71, 28.76], [-5.14, -11.99, 6.97], [-6.86, -10.28, 7.01], [-3.42, -0.0, 9.36], [-5.14, -11.99, 9.35], [-5.14, -11.99, 11.83], [-3.43, 0.0, 11.83], [-3.43, 0.0, 14.26], [-5.14, -11.99, 14.26], [-5.14, -11.99, 16.68], [-6.85, -10.28, 16.68], [-3.43, 0.0, 19.1], [-5.14, -11.99, 19.1], [-5.14, -11.99, 21.52], [-3.43, 0.0, 21.52], [-3.43, 0.0, 23.94], [-5.14, -11.99, 23.94], [-5.14, -11.97, 26.41], [-3.43, -0.0, 26.45], [-6.8, -13.62, 28.88], [-5.12, -11.99, 28.74], [-8.56, -11.99, 6.97], [-3.43, -10.28, 7.01], [-6.85, -0.0, 9.36], [-8.57, -11.99, 9.35], [-8.56, -11.99, 11.83], [0.0, 0.0, 11.83], [0.0, 0.0, 14.26], [-8.56, -11.99, 14.26], [-8.56, -11.99, 16.68], [-3.43, -10.28, 16.68], [0.0, 0.0, 19.1], [-8.56, -11.99, 19.1], [-8.56, -11.99, 21.52], [0.0, 0.0, 21.52], [0.0, 0.0, 23.94], [-8.56, -11.99, 23.94], [-8.56, -11.98, 26.43], [-6.84, -0.01, 26.43], [-3.46, -13.63, 28.87], [-8.6, -11.99, 28.73], [-5.55, -1.16, 53.51], [-3.31, -0.05, 52.65], [-5.78, -3.29, 52.6], [-6.25, -11.1, 53.1], [-9.55, -11.36, 51.06], [-6.31, -0.34, 51.06], [-2.12, -3.69, 50.96], [-1.93, -1.24, 50.77], [-6.24, -11.52, 48.94], [-5.5, -3.7, 48.78], [-2.94, -0.26, 48.8], [-5.24, -1.05, 48.71], [-1.81, -1.07, 46.81], [-2.05, -3.7, 46.69], [-6.36, -0.27, 46.68], [-9.63, -11.53, 46.55], [-5.35, -1.25, 44.69], [-2.91, -0.28, 44.55], [-5.51, -3.7, 44.56], [-6.09, -11.34, 44.43], [-9.51, -11.34, 42.56], [-6.33, -0.28, 42.44], [-2.08, -3.7, 42.43], [-1.93, -1.25, 42.3], [-6.21, -11.53, 40.44], [-5.48, -3.7, 40.3], [-2.94, -0.28, 40.31], [-5.23, -1.07, 40.18], [-1.81, -1.07, 38.31], [-2.05, -3.7, 38.19], [-6.36, -0.27, 38.18], [-9.63, -11.53, 38.05], [-5.29, -1.28, 36.22], [-2.78, -0.32, 35.95], [-5.53, -3.71, 36.07], [-6.14, -11.34, 35.91], [-9.54, -11.34, 34.15], [-6.13, -0.28, 33.92], [-2.04, -3.62, 33.86], [-1.81, -1.18, 33.62], [-6.54, -11.5, 31.82], [-4.16, -10.34, 32.27], [-3.81, -0.19, 32.46], [-5.21, -1.55, 30.73], [-3.83, -8.01, 53.51], [-8.45, -6.9, 52.65], [-4.07, -10.14, 52.6], [-1.11, -4.25, 53.1], [-4.42, -4.51, 51.06], [-4.6, -7.19, 51.06], [-7.26, -10.55, 50.96], [-7.06, -8.1, 50.77], [-7.95, -4.67, 48.94], [-3.79, -10.55, 48.78], [-8.08, -7.11, 48.8], [-3.53, -7.9, 48.71], [-6.94, -7.92, 46.81], [-7.19, -10.55, 46.69], [-4.65, -7.13, 46.68], [-4.5, -4.68, 46.55], [-3.64, -8.1, 44.69], [-8.04, -7.13, 44.55], [-3.8, -10.55, 44.56], [-7.8, -4.49, 44.43], [-4.38, -4.49, 42.56], [-4.62, -7.13, 42.44], [-7.22, -10.55, 42.43], [-7.07, -8.1, 42.3], [-7.92, -4.68, 40.44], [-3.76, -10.55, 40.3], [-8.08, -7.13, 40.31], [-3.52, -7.92, 40.18], [-6.94, -7.92, 38.31], [-7.19, -10.55, 38.19], [-4.65, -7.13, 38.18], [-4.5, -4.68, 38.05], [-3.65, -8.1, 36.2], [-8.06, -7.1, 36.07], [-3.86, -10.55, 36.11], [-7.83, -4.45, 35.91], [-4.35, -4.47, 34.08], [-4.6, -7.17, 33.9], [-7.29, -10.44, 33.92], [-7.1, -8.01, 33.83], [-1.47, -4.65, 31.72], [-5.83, -3.85, 32.05], [-8.06, -7.26, 31.69], [-3.59, -7.87, 31.62]], "relaxed_positions_A": [[-5.14, -8.57, 6.97], [-6.86, -6.85, 7.01], [-6.85, -10.28, 9.36], [-5.14, -8.56, 9.35], [-5.14, -8.56, 11.83], [-6.85, -10.28, 11.83], [-6.85, -10.28, 14.26], [-5.14, -8.56, 14.26], [-5.14, -8.56, 16.68], [-6.85, -6.85, 16.68], [-6.85, -10.28, 19.1], [-5.14, -8.56, 19.1], [-5.14, -8.56, 21.52], [-6.85, -10.28, 21.52], [-6.85, -10.28, 23.94], [-5.14, -8.56, 23.94], [-5.14, -8.56, 26.36], [-6.85, -10.28, 26.37], [-6.86, -10.26, 28.79], [-5.16, -8.58, 28.65], [-5.14, -5.14, 6.97], [-6.86, -3.43, 7.01], [-6.85, -6.85, 9.36], [-5.14, -5.14, 9.35], [-5.14, -5.14, 11.83], [-6.85, -6.85, 11.83], [-6.85, -6.85, 14.26], [-5.14, -5.14, 14.26], [-5.14, -5.14, 16.68], [-6.85, -3.43, 16.68], [-6.85, -6.85, 19.1], [-5.14, -5.14, 19.1], [-5.14, -5.14, 21.52], [-6.85, -6.85, 21.52], [-6.85, -6.85, 23.94], [-5.14, -5.14, 23.94], [-5.13, -5.13, 26.38], [-6.84, -6.84, 26.39], [-6.85, -6.87, 28.73], [-5.13, -5.11, 28.74], [-5.14, -1.71, 6.97], [-0.0, -0.0, 7.01], [-6.85, -3.43, 9.36], [-5.14, -1.71, 9.35], [-5.14, -1.71, 11.83], [-6.85, -3.43, 11.83], [-6.85, -3.43, 14.26], [-5.14, -1.71, 14.26], [-5.14, -1.71, 16.68], [0.0, 0.0, 16.68], [-6.85, -3.43, 19.1], [-5.14, -1.71, 19.1], [-5.14, -1.71, 21.52], [-6.85, -3.43, 21.52], [-6.85, -3.43, 23.94], [-5.14, -1.71, 23.94], [-5.13, -1.7, 26.37], [-6.84, -3.42, 26.4], [-6.92, -3.47, 28.72], [-5.08, -1.72, 28.7], [-8.56, -8.57, 6.97], [-3.43, -6.85, 7.01], [-3.42, -10.28, 9.36], [-8.57, -8.56, 9.35], [-8.56, -8.56, 11.83], [-3.43, -10.28, 11.83], [-3.43, -10.28, 14.26], [-8.56, -8.56, 14.26], [-8.56, -8.56, 16.68], [-3.43, -6.85, 16.68], [-3.43, -10.28, 19.1], [-8.56, -8.56, 19.1], [-8.56, -8.56, 21.52], [-3.43, -10.28, 21.52], [-3.43, -10.28, 23.94], [-8.56, -8.56, 23.94], [-8.56, -8.57, 26.36], [-3.42, -10.26, 26.38], [-3.41, -10.25, 28.72], [-8.52, -8.57, 28.65], [-1.71, -5.14, 6.97], [-3.43, -3.43, 7.01], [-3.42, -6.85, 9.36], [-1.72, -5.14, 9.35], [-1.71, -5.14, 11.83], [-3.43, -6.85, 11.83], [-3.43, -6.85, 14.26], [-1.71, -5.14, 14.26], [-1.71, -5.14, 16.68], [-3.43, -3.43, 16.68], [-3.43, -6.85, 19.1], [-1.71, -5.14, 19.1], [-1.71, -5.14, 21.52], [-3.43, -6.85, 21.52], [-3.43, -6.85, 23.94], [-1.71, -5.14, 23.94], [-1.72, -5.15, 26.34], [-3.43, -6.84, 26.37], [-3.41, -6.85, 28.76], [-1.69, -5.16, 28.62], [-1.71, -1.71, 6.97], [-3.43, -0.0, 7.01], [-3.42, -3.43, 9.36], [-1.72, -1.71, 9.35], [-1.71, -1.71, 11.83], [-3.43, -3.43, 11.83], [-3.43, -3.43, 14.26], [-1.71, -1.71, 14.26], [-1.71, -1.71, 16.68], [-3.43, 0.0, 16.68], [-3.43, -3.43, 19.1], [-1.71, -1.71, 19.1], [-1.71, -1.71, 21.52], [-3.43, -3.43, 21.52], [-3.43, -3.43, 23.94], [-1.71, -1.71, 23.94], [-1.72, -1.7, 26.38], [-3.43, -3.42, 26.4], [-3.37, -3.45, 28.8], [-1.71, -1.72, 28.67], [-5.14, -11.99, 6.97], [-6.86, -10.28, 7.01], [-3.42, -0.0, 9.36], [-5.14, -11.99, 9.35], [-5.14, -11.99, 11.83], [-3.43, 0.0, 11.83], [-3.43, 0.0, 14.26], [-5.14, -11.99, 14.26], [-5.14, -11.99, 16.68], [-6.85, -10.28, 16.68], [-3.43, 0.0, 19.1], [-5.14, -11.99, 19.1], [-5.14, -11.99, 21.52], [-3.43, 0.0, 21.52], [-3.43, 0.0, 23.94], [-5.14, -11.99, 23.94], [-5.14, -11.96, 26.35], [-3.43, 0.0, 26.4], [-6.8, -13.63, 28.77], [-5.11, -12.0, 28.66], [-8.56, -11.99, 6.97], [-3.43, -10.28, 7.01], [-6.85, -0.0, 9.36], [-8.57, -11.99, 9.35], [-8.56, -11.99, 11.83], [0.0, 0.0, 11.83], [0.0, 0.0, 14.26], [-8.56, -11.99, 14.26], [-8.56, -11.99, 16.68], [-3.43, -10.28, 16.68], [0.0, 0.0, 19.1], [-8.56, -11.99, 19.1], [-8.56, -11.99, 21.52], [0.0, 0.0, 21.52], [0.0, 0.0, 23.94], [-8.56, -11.99, 23.94], [-8.55, -11.98, 26.37], [-6.84, -0.01, 26.38], [-3.46, -13.62, 28.75], [-8.6, -11.98, 28.64], [-5.59, -1.22, 53.42], [-3.35, -0.11, 52.56], [-5.82, -3.35, 52.51], [-6.29, -11.17, 53.01], [-9.59, -11.43, 50.97], [-6.35, -0.4, 50.96], [-2.16, -3.76, 50.87], [-1.97, -1.31, 50.68], [-6.28, -11.58, 48.85], [-5.54, -3.76, 48.68], [-2.98, -0.32, 48.71], [-5.28, -1.11, 48.62], [-1.85, -1.13, 46.72], [-2.09, -3.77, 46.6], [-6.4, -0.34, 46.59], [-9.67, -11.59, 46.46], [-5.39, -1.31, 44.6], [-2.95, -0.34, 44.46], [-5.55, -3.77, 44.47], [-6.13, -11.41, 44.34], [-9.55, -11.4, 42.47], [-6.37, -0.34, 42.35], [-2.12, -3.76, 42.34], [-1.97, -1.31, 42.21], [-6.25, -11.59, 40.34], [-5.52, -3.77, 40.21], [-2.98, -0.34, 40.22], [-5.27, -1.13, 40.09], [-1.85, -1.13, 38.22], [-2.09, -3.77, 38.1], [-6.4, -0.34, 38.08], [-9.67, -11.59, 37.96], [-5.35, -1.32, 36.11], [-2.82, -0.4, 35.85], [-5.56, -3.74, 35.99], [-6.19, -11.41, 35.82], [-9.61, -11.44, 34.06], [-6.14, -0.41, 33.72], [-2.05, -3.69, 33.8], [-1.82, -1.27, 33.53], [-6.61, -11.62, 31.7], [-4.28, -10.5, 32.19], [-3.8, -0.32, 32.33], [-5.28, -1.55, 30.61], [-3.87, -8.07, 53.42], [-8.49, -6.97, 52.56], [-4.11, -10.2, 52.51], [-1.15, -4.32, 53.01], [-4.45, -4.58, 50.97], [-4.64, -7.25, 50.96], [-7.3, -10.61, 50.87], [-7.1, -8.16, 50.68], [-7.99, -4.73, 48.85], [-3.83, -10.61, 48.68], [-8.12, -7.18, 48.71], [-3.56, -7.96, 48.62], [-6.98, -7.98, 46.72], [-7.23, -10.62, 46.6], [-4.69, -7.19, 46.59], [-4.54, -4.74, 46.46], [-3.68, -8.17, 44.6], [-8.08, -7.19, 44.46], [-3.84, -10.62, 44.47], [-7.84, -4.55, 44.34], [-4.41, -4.55, 42.47], [-4.66, -7.19, 42.35], [-7.26, -10.61, 42.34], [-7.11, -8.16, 42.21], [-7.96, -4.74, 40.34], [-3.8, -10.62, 40.21], [-8.12, -7.19, 40.22], [-3.56, -7.98, 40.09], [-6.98, -7.98, 38.22], [-7.23, -10.62, 38.1], [-4.69, -7.19, 38.08], [-4.54, -4.74, 37.96], [-3.7, -8.19, 36.1], [-8.09, -7.16, 35.97], [-3.91, -10.64, 36.01], [-7.85, -4.53, 35.84], [-4.4, -4.45, 33.96], [-4.61, -7.09, 33.89], [-7.35, -10.6, 33.8], [-7.09, -8.14, 33.68], [-1.52, -4.73, 31.63], [-5.68, -4.06, 31.68], [-8.71, -7.11, 32.27], [-3.88, -7.98, 31.45]], "largest_force_eV_per_A": 0.036}, "run_times": ["structure search with the learned potential PET-MAD and D3 (248 atoms): 292 s on 16 vCPUs (Intel Xeon).", "r²SCAN+rVV10 potentials and edges of a bulk crystal in our DFT code, 2 runs (2 to 8 atoms): 5 to 8 s each on 16 vCPUs (AMD EPYC).", "HSE06 band edges of a bulk crystal in our DFT code (2 atoms): 7 s on 16 vCPUs (AMD EPYC).", "HSE06 band edges of a bulk crystal in our DFT code (8 atoms): 21 s on 16 vCPUs (AMD EPYC).", "r²SCAN+rVV10 relaxation of a slab in our DFT code (248 atoms): 1,768 s on 60 vCPUs (Intel Xeon).", "r²SCAN+rVV10 single point of a slab in our DFT code (248 atoms): 355 s on 60 vCPUs (Intel Xeon).", "r²SCAN+rVV10 relaxation of a slab in our DFT code, 2 runs (88 to 160 atoms): 519 to 972 s each on 16 vCPUs (Intel Xeon).", "r²SCAN+rVV10 single point of a slab in our DFT code, 2 runs (88 to 160 atoms): 175 to 427 s each on 16 vCPUs (Intel Xeon)."]}